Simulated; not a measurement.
{"formula": "EuTiSiO5", "space_group": "C2/c", "property": "effective masses", "method": {"name": "r²SCAN without spin–orbit coupling or phonons, as the bare bands' conductivity masses, averaged over each edge's carriers at 300 K", "program": "The DFT code and BoltzTraP2 26.3.1"}, "notes": ["A carrier's mass is the harmonic mean over directions.", "The distance to the next band is the least at one k-point, among the states within 0.1 eV of the edge.", "A density-of-states mass is that of one band with both spins which would hold as many carriers.", "Spin–orbit coupling on its heavy atoms can change the masses markedly.", "The moments are held in their order, which a real crystal may have lost at 300 K. Another order, even of nearly the same energy, can halve or double a heavy mass.", "Values are capped at 50 mₑ. A heavier mass is only rough, and the interpolation's noise can make it far too light.", "r²SCAN puts europium's filled 4f states too high, so the holes here may be theirs where a real crystal's aren't.", "Coordinates of k are in the reciprocal axes of the conventional cell.", "The remaining notes are on the crystal's structure and ground state.", "r²SCAN can make the volume of a compound of divalent Eu 5% too small.", "r²SCAN puts europium's filled 4f states too high, so the real gap may be much wider than r²SCAN's.", "r²SCAN can choose the wrong magnetic order, or give one to a crystal that really has none."], "caution": "Some of these results are doubtful; see the notes after them.", "structure": {"cell": {"a": 6.658, "b": 8.908, "c": 7.076, "beta": 113.39}, "sites": [["Eu", "4e", 0, 0.332, 0.25], ["Ti", "4a", 0, 0, 0], ["Si", "4e", 0, 0.6832, 0.25], ["O", "4e", 0, 0.0669, 0.25], ["O", "8f", 0.0982, 0.2122, 0.6159], ["O", "8f", 0.1846, 0.4289, 0.9095]], "relaxed_in": "r²SCAN", "starting_structure": "a guess, made by putting other elements into another crystal's structure, and relaxing or resizing it with learned potentials"}, "values": {"electron_mass_mₑ": 3.6, "electron_masses_by_direction_mₑ": {"at 3° from c": 1.7, "along b": 7.0, "at 3° from the normal to the bc plane": 11}, "electron_density_of_states_mass_mₑ": 3.3, "effective_density_of_conduction_states_at_300_K_per_cm3": 1.5e+20, "conduction_bottom_at": "Γ", "distance_to_the_next_conduction_band_of_its_spin_eV": 0.0, "distance_to_the_conduction_bottom_of_the_other_spin_eV": 0.29, "hole_mass_mₑ": 23, "hole_masses_by_direction_mₑ": {"at 7° from the normal to the bc plane": 9.3, "along b": "over 50", "at 7° from c": "over 50"}, "hole_density_of_states_mass_mₑ": 15, "effective_density_of_valence_states_at_300_K_per_cm3": 1.4e+21, "valence_top_at": "zone-boundary point k = (0, 1, 0)", "distance_to_the_next_valence_band_of_its_spin_eV": 0.0, "distance_to_the_valence_top_of_the_other_spin_eV": "over 3"}, "ground_state": {"method": "r²SCAN", "program": "dft", "energy_above_hull_meV_per_atom": 0, "magnetic_order": "ferromagnetic"}, "notes_on_the_results": {"notes": ["Holes, whose edge lies at the zone-boundary point k = (0, 1, 0): 9.32 mₑ at 7° from the normal to the bc plane, 57 along b and 150 at 7° from c, with a harmonic mean of 22.8. Their density-of-states mass, that of one band with both spins which would hold as many carriers as all their valleys do, is 14.8 mₑ. At the edge's own wavevector, the next band of its spin lies 0.09 eV lower. Among the states within 0.1 eV of the edge, that vertical distance falls to zero. The other spin's edge lies about 3.52 eV lower.", "The gap of these bands, 0.11 eV, is well under HSE06's, 0.67, so their edges may be other states than the real ones, or have other shapes."], "on_the_method": {"known_error": "We have no test on magnets or on bands as narrow as its electrons' and holes', whose masses depend strongly on the functional, and whose real carriers often hop as small polarons."}}, "run_times": {"this_property": ["r²SCAN single point with band energies, 5 runs (16 atoms, 240 k-points, spin-polarised): from 25 s (bands at 88 k-points) to 72 s (bands at 320 k-points) on 16 vCPUs (Intel Xeon), summing to 4.1 min.", "BoltzTraP2, band interpolation and Boltzmann transport (16 atoms, 20 bands, 459 irreducible k-points): 11 s on 4 vCPUs (AMD EPYC).", "Together these used 67 vCPU-minutes."]}}